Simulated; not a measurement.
{"series": "Reactions with NH3 in the gas: addition, by its H–NH2, at a precursor's (CH3)3CN", "what_changes": "the precursor, which may be a fragment of one or the product of its earlier exchanges, and may never have been made", "about": "These values are gathered from the members' own records, and the series may have further members that aren't given here. A pair of members is compared in the methods that have both. The methods disagree on it if two put it in opposite orders, each by more than any stated margin, and it's otherwise too close to tell if one is within that margin. Signs are counted likewise. A percentage is null where the mean size is within the margin. Agreement between methods doesn't show that they're right.", "quantities": [{"quantity": "the reaction's enthalpy at 298 K, in kJ/mol", "methods_and_checks": ["Single points in def2-TZVPD in PySCF, on ωB97X-D3(BJ) structures (or in a few cases ωB97X-V's) that the learned potential OrbMol-v2 proposed, with harmonic thermal terms. Each is one reaction of free molecules in the gas, which was listed by rule, and the pair may react faster in another way. Against measurements on small molecules, ωB97M-V missed three of our five marks. Its reaction enthalpies are off by 7 kJ/mol on average (8%) in 27 cases with no transition metal, which passed, and by 20 (24%) in 14 with one, which missed. Its 16 rates of abstraction are off threefold on average, which passed. Its 12 other rates are off twentyfold, and their changes between like cases by 106%, which missed. The worst are its only two of transition metals: Ti(NMe2)4 with NH3 is ten million times too slow, for no known reason, and Fe(CO)4 with H2, which changes spin, 20,000 times too fast. Its 20 activation energies are off by 7 kJ/mol (42%), which missed. In that order CCSD(T), which lacks that Ti case, is off by 6%, 16%, elevenfold, eightfold and 21%. Four more cases have no calculated rate. Nearly all the rates are of silanes and germanes, and none is of Mo, W, Ru, Rh or Ir, nor of an exchange between centres, a silylation, an addition to an oxo or a transfer of O."], "members": [{"member": "Mo((CH3)3CN)2(N(CH3)2)2 + NH3 → Mo((CH3)3CNH)((CH3)3CN)(N(CH3)2)2(NH2)", "note": "Its own record has doubts.", "ωB97M-V": 28.9, "PW6B95-D3(BJ)": 27.4, "PBE0-D3(BJ)": 29.5, "r²SCAN-D4": 19.8}, {"member": "Mo((CH3)3CN)2Cl2 + NH3 → Mo((CH3)3CNH)((CH3)3CN)(NH2)Cl2", "note": "Its own record has doubts.", "ωB97M-V": -28.0, "PW6B95-D3(BJ)": -22.3, "PBE0-D3(BJ)": -25.1, "r²SCAN-D4": -27.6}, {"member": "Nb((CH3)3CN)(N(CH3)2)3 + NH3 → Nb((CH3)3CNH)(N(CH3)2)3(NH2)", "note": "Its own record has doubts.", "ωB97M-V": -15.0, "PW6B95-D3(BJ)": -8.3, "PBE0-D3(BJ)": -11.3, "r²SCAN-D4": -21.6}, {"member": "Ta((CH3)3CN)(N(CH3)2)3 + NH3 → Ta((CH3)3CNH)(N(CH3)2)3(NH2)", "note": "Its own record has doubts.", "ωB97M-V": -48.1, "PW6B95-D3(BJ)": -38.1, "PBE0-D3(BJ)": -40.6, "r²SCAN-D4": -47.9}, {"member": "W((CH3)3CN)2(N(CH3)2)2 + NH3 → W((CH3)3CNH)((CH3)3CN)(N(CH3)2)2(NH2)", "note": "Its own record has doubts.", "ωB97M-V": -0.7, "PW6B95-D3(BJ)": 0.4, "PBE0-D3(BJ)": 2.2, "r²SCAN-D4": -4.4}], "agreement": {"margin": 4.0, "all methods": {"on_each_member's_sign": {"agree": 4, "disagree": 0, "too_close_to_tell": 1}, "on_each_pair's_order": {"agree": 10, "disagree": 0}}, "PW6B95-D3(BJ) against ωB97M-V": {"on_each_member's_sign": {"agree": 4, "disagree": 0, "too_close_to_tell": 1}, "on_each_pair's_order": {"agree": 10, "disagree": 0}, "mean_difference": 4.4, "mean_absolute_difference_as_percent_of_the_mean_size": 20.7, "mean_absolute_difference_in_changes_between_members_as_percent_of_their_mean_size": 15.8}, "PBE0-D3(BJ) against ωB97M-V": {"on_each_member's_sign": {"agree": 4, "disagree": 0, "too_close_to_tell": 1}, "on_each_pair's_order": {"agree": 10, "disagree": 0}, "mean_difference": 3.52, "mean_absolute_difference_as_percent_of_the_mean_size": 14.6, "mean_absolute_difference_in_changes_between_members_as_percent_of_their_mean_size": 8.1}, "r²SCAN-D4 against ωB97M-V": {"on_each_member's_sign": {"agree": 4, "disagree": 0, "too_close_to_tell": 1}, "on_each_pair's_order": {"agree": 10, "disagree": 0}, "mean_difference": -3.76, "mean_absolute_difference_as_percent_of_the_mean_size": 16.6, "mean_absolute_difference_in_changes_between_members_as_percent_of_their_mean_size": 14.2}}}, {"quantity": "the enthalpy of the fastest path's highest saddle over the free reactants at 298 K, in kJ/mol", "methods_and_checks": ["Single points in def2-TZVPD in PySCF, on ωB97X-D3(BJ) structures (or in a few cases ωB97X-V's) that the learned potential OrbMol-v2 proposed, with harmonic thermal terms. Each is one reaction of free molecules in the gas, which was listed by rule, and the pair may react faster in another way. Against measurements on small molecules, ωB97M-V missed three of our five marks. Its reaction enthalpies are off by 7 kJ/mol on average (8%) in 27 cases with no transition metal, which passed, and by 20 (24%) in 14 with one, which missed. Its 16 rates of abstraction are off threefold on average, which passed. Its 12 other rates are off twentyfold, and their changes between like cases by 106%, which missed. The worst are its only two of transition metals: Ti(NMe2)4 with NH3 is ten million times too slow, for no known reason, and Fe(CO)4 with H2, which changes spin, 20,000 times too fast. Its 20 activation energies are off by 7 kJ/mol (42%), which missed. In that order CCSD(T), which lacks that Ti case, is off by 6%, 16%, elevenfold, eightfold and 21%. Four more cases have no calculated rate. Nearly all the rates are of silanes and germanes, and none is of Mo, W, Ru, Rh or Ir, nor of an exchange between centres, a silylation, an addition to an oxo or a transfer of O."], "members": [{"member": "Mo((CH3)3CN)2(N(CH3)2)2 + NH3 → Mo((CH3)3CNH)((CH3)3CN)(N(CH3)2)2(NH2)", "note": "Its own record has doubts.", "ωB97M-V": 99.7, "PW6B95-D3(BJ)": 100.5, "PBE0-D3(BJ)": 95.1, "r²SCAN-D4": 89.2}, {"member": "Mo((CH3)3CN)2Cl2 + NH3 → Mo((CH3)3CNH)((CH3)3CN)(NH2)Cl2", "note": "Its own record has doubts.", "ωB97M-V": 78.7, "PW6B95-D3(BJ)": 82.8, "PBE0-D3(BJ)": 73.0, "r²SCAN-D4": 70.1}, {"member": "Nb((CH3)3CN)(N(CH3)2)3 + NH3 → Nb((CH3)3CNH)(N(CH3)2)3(NH2)", "note": "Its own record has doubts.", "ωB97M-V": 73.7, "PW6B95-D3(BJ)": 79.0, "PBE0-D3(BJ)": 67.0, "r²SCAN-D4": 58.2}, {"member": "Ta((CH3)3CN)(N(CH3)2)3 + NH3 → Ta((CH3)3CNH)(N(CH3)2)3(NH2)", "note": "Its own record has doubts.", "ωB97M-V": 52.7, "PW6B95-D3(BJ)": 59.7, "PBE0-D3(BJ)": 48.2, "r²SCAN-D4": 41.4}, {"member": "W((CH3)3CN)2(N(CH3)2)2 + NH3 → W((CH3)3CNH)((CH3)3CN)(N(CH3)2)2(NH2)", "note": "Its own record has doubts.", "ωB97M-V": 81.5, "PW6B95-D3(BJ)": 83.1, "PBE0-D3(BJ)": 77.4, "r²SCAN-D4": 72.9}], "agreement": {"margin": 4.0, "all methods": {"on_each_member's_sign": {"agree": 5, "disagree": 0}, "on_each_pair's_order": {"agree": 8, "disagree": 0, "too_close_to_tell": 2}}, "PW6B95-D3(BJ) against ωB97M-V": {"on_each_member's_sign": {"agree": 5, "disagree": 0}, "on_each_pair's_order": {"agree": 8, "disagree": 0, "too_close_to_tell": 2}, "mean_difference": 3.76, "mean_absolute_difference_as_percent_of_the_mean_size": 4.9, "mean_absolute_difference_in_changes_between_members_as_percent_of_their_mean_size": 15.8}, "PBE0-D3(BJ) against ωB97M-V": {"on_each_member's_sign": {"agree": 5, "disagree": 0}, "on_each_pair's_order": {"agree": 9, "disagree": 0, "too_close_to_tell": 1}, "mean_difference": -5.12, "mean_absolute_difference_as_percent_of_the_mean_size": 6.6, "mean_absolute_difference_in_changes_between_members_as_percent_of_their_mean_size": 6.3}, "r²SCAN-D4 against ωB97M-V": {"on_each_member's_sign": {"agree": 5, "disagree": 0}, "on_each_pair's_order": {"agree": 9, "disagree": 0, "too_close_to_tell": 1}, "mean_difference": -10.9, "mean_absolute_difference_as_percent_of_the_mean_size": 14.1, "mean_absolute_difference_in_changes_between_members_as_percent_of_their_mean_size": 16.2}}}]}